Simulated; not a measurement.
{"material": "Pnnm Bi₂O₂S(110) on R-3m Sb₂Te₃(0001)", "family": "junctions of semiconductors and insulators", "design": {"substrate": "Sb2Te3", "film": "Bi2O2S", "fit": 1}, "method": "One abrupt interface between two stoichiometric slabs in vacuum, at 0 K, with the film strained to the substrate. Indices are on the axes of each space group's standard setting. Each crystal was relaxed beforehand in r²SCAN+rVV10 in VASP. The learned potential PET-MAD ranked its faces and endings, and with D3 chose the arrangement, and but for magnetic metals and some other magnets set the film's thinning and inner displacements and each slab's far face, which DFT holds as they are. r²SCAN+rVV10 in our DFT code (PAW, 480 eV, dipole correction) relaxed up to 6 Å on each side of the interface, and the same atoms of each slab alone, for up to three pairs of endings. The values are those of the pair with the highest work of separation less the cost of its two cuts, which is the potential's. Band edges are those of the unstrained bulk crystals in HSE06, plus any spin–orbit shift, lined up by the atoms' potentials in each slab's middle, and followed to the interface along any field there. The spin–orbit shifts of Sb₂Te₃ and Bi₂O₂S are HSE06's own, on that build. They're how far the whole zone's edges move, against the mean potential, when the coupling is turned on.", "check_against_measurements": {"summary": "The valence offsets were compared with published measurements on 103 pairs, whatever face was measured, and the conduction offsets on 40, many of them derived from measured gaps. They were 0.91 and 0.93 eV off (root mean square). Half of the valence offsets were within 0.38 eV, but 19 missed by over 1 eV, and the worst by 3.9 eV. Sorted afterwards, those with a face that is said to be made neutral by a partly filled plane, or with a warning of a field, did no better than predicting no change, and those with a gap of over 6 eV were about 1.2 eV off. The work and the dipole are unchecked. About a fifth of the library was added after this comparison: most of its magnets, ordered alloys and semimetals, every crystal of over 24 atoms, and those with Pr, Nd or a noble gas.", "properties": {"valence offset": {"bar": "missed, with a mean error in a change of 0.92 eV, against a bar of 0.35 and 1.76 for predicting no change", "least_change_taken_as_resolved": "0.95 eV"}, "conduction offset": {"bar": "missed, with a mean error in a change of 0.70 eV, against a bar of 0.35 and 1.42 for predicting no change", "least_change_taken_as_resolved": "0.95 eV"}}}, "known_limit": "Our DFT code often warns that a k-mesh, which is shifted off Γ, lacks the crystal's symmetry. For 107 bulk crystals with that warning, the HSE06 gaps were within 0.1 eV of VASP's. Its effect on the slabs is untested.", "warnings": ["Nothing tests how far the two crystals would react in time, or whether this interface could be grown. Other faces, endings or oxygen contents can give very different values."], "caution": "Some of these results are doubtful; see the notes after them.", "substrate": {"formula": "Sb2Te3", "space_group": "R-3m", "lattice_lengths_A": [4.282, 4.282, 31.137], "face": "(0001)", "cells_in_the_ending": 1, "outer_planes_before_relaxing": "Te, Sb at 1.7 Å", "on_the_relaxed_bare_face": "each element's outermost atom lies at a depth of 0.0 Å for Te and 1.7 Å for Sb", "hse06_gap_eV": null, "r2scan_rvv10_gap_without_spin_orbit_coupling_eV": 0.32, "spin_orbit_coupling_included": true, "bare_ionisation_energy_eV": null, "bare_electron_affinity_eV": null}, "film": {"formula": "Bi2O2S", "space_group": "Pnnm", "lattice_lengths_A": [3.871, 11.922, 3.836], "face": "(110)", "cells_in_the_ending": 1, "outer_planes_before_relaxing": "Bi, BiO at 0.5 Å, O at 0.9 Å, S₂ at 1.6 Å", "on_the_relaxed_bare_face": "each element's outermost atom lies at a depth of 0.0 Å for Bi, 0.1 Å for O and 1.2 Å for S", "note": "The lattice lengths are the unstrained crystal's, and the bare levels the strained film's.", "hse06_gap_eV": 1.23, "r2scan_rvv10_gap_without_spin_orbit_coupling_eV": 1.17, "spin_orbit_coupling_included": true, "bare_ionisation_energy_eV": 5.13, "bare_electron_affinity_eV": 3.9}, "fit": "2 cells of Bi₂O₂S(110) on 6 of Sb₂Te₃(0001), with [001] along [10-10], in 95.3 Å² and 210 atoms; the film is strained by +2.5% and −3.3% in the plane and +0.8% along its normal", "values": {"valence_offset_eV": null, "conduction_offset_eV": null, "work_of_separation_J_per_m2": 0.28, "shortest_distance_across_A": 3.3, "interface_dipole_eV": -0.05, "alignment": null}, "standard_errors": {}, "definitions": {"valence_offset_eV": "The film's valence edge less the substrate's.", "conduction_offset_eV": "The film's conduction edge less the substrate's.", "work_of_separation_J_per_m2": "The energy to part the interface into two relaxed slabs, with the film still strained.", "shortest_distance_across_A": "The shortest distance between an atom of the substrate and one of the film.", "interface_dipole_eV": "How far joining raises the film's levels against the substrate's, from where a common vacuum level puts them."}, "search": ["the learned potential PET-MAD, with D3's dispersion, relaxed 32 placings, and has a work of separation of 0.31 J/m² for this one", "Sb₂Te₃ ends, before relaxing and in one cell of its face, in Te, Sb at 1.7 Å", "Bi₂O₂S ends, before relaxing and in one cell of its face, in Bi, BiO at 0.5 Å, O at 0.9 Å, S₂ at 1.6 Å"], "other_endings": [], "bonding": "shortest distance across 3.30 Å (O–Te, the film's atom first); contacts within 1.17 times their covalent radii and 0.7 Å of both atoms' shortest: none", "structure": {"cell_A": [[0.0, 7.417, 0.0], [-12.846, 0.0, 0.0], [0.0, 0.0, 67.2]], "symbols": "Te Sb Te Sb Te Te Sb Te Sb Te Te Sb Te Sb Te Te Sb Te Sb Te Te Sb Te Sb Te Te Sb Te Sb Te Te Sb Te Sb Te Te Sb Te Sb Te Te Sb Te Sb Te Te Sb Te Sb Te Te Sb Te Sb Te Te Sb Te Sb Te Te Sb Te Sb Te Te Sb Te Sb Te Te Sb Te Sb Te Te Sb Te Sb Te Te Sb Te Sb Te Te Sb Te Sb Te Bi O Bi O S S O Bi O Bi Bi O Bi O S S O Bi O Bi Bi O Bi O S S O Bi O Bi Bi O Bi O S S O Bi O Bi Bi O Bi O S S O Bi O Bi Bi O Bi O S S O Bi O Bi Bi O Bi O S S O Bi O Bi Bi O Bi O S S O Bi O Bi Bi O Bi O S S O Bi O Bi Bi O Bi O S S O Bi O Bi Bi O Bi O S S O Bi O Bi Bi O Bi O S S O Bi O Bi", "substrate_atoms": 90, "positions_from_the_learned_potential_A": [[-8.56, 0.0, 7.51], [-6.42, 1.24, 9.2], [-8.56, 2.47, 11.17], [-6.42, 3.71, 13.14], [-6.42, 1.24, 14.84], [-8.56, 2.47, 17.87], [-8.56, 0.0, 19.57], [-6.42, 1.24, 21.54], [-8.56, 2.47, 23.52], [-6.42, 3.71, 25.22], [-6.42, 1.24, 28.25], [-8.56, 2.47, 29.95], [-8.57, 7.41, 31.94], [-6.43, 1.19, 33.9], [-8.58, 2.45, 35.58], [-10.7, 3.71, 7.51], [-8.56, 4.95, 9.2], [-10.7, 6.18, 11.17], [-8.56, 7.42, 13.14], [-8.56, 4.94, 14.84], [-10.71, 6.18, 17.87], [-10.71, 3.71, 19.57], [-8.56, 4.94, 21.54], [-10.71, 6.18, 23.52], [-8.56, 7.42, 25.22], [-8.56, 4.94, 28.25], [-10.71, 6.18, 29.95], [-10.7, 3.71, 31.94], [-8.54, 4.95, 33.88], [-10.7, 6.16, 35.53], [-4.28, 0.0, 7.51], [-2.14, 1.24, 9.2], [-4.28, 2.47, 11.17], [-2.14, 3.71, 13.14], [-2.14, 1.24, 14.84], [-4.28, 2.47, 17.87], [-4.28, 0.0, 19.57], [-2.14, 1.24, 21.54], [-4.28, 2.47, 23.52], [-2.14, 3.71, 25.22], [-2.14, 1.24, 28.25], [-4.28, 2.47, 29.95], [-4.29, 0.0, 31.94], [-2.12, 1.26, 33.89], [-4.3, 2.48, 35.55], [-6.42, 3.71, 7.51], [-4.28, 4.95, 9.2], [-6.42, 6.18, 11.17], [-4.28, 7.42, 13.14], [-4.28, 4.94, 14.84], [-6.42, 6.18, 17.87], [-6.42, 3.71, 19.57], [-4.28, 4.94, 21.54], [-6.42, 6.18, 23.52], [-4.28, 7.42, 25.22], [-4.28, 4.94, 28.25], [-6.42, 6.18, 29.95], [-6.41, 3.7, 31.93], [-4.3, 4.98, 33.89], [-6.42, 6.18, 35.65], [-12.84, 0.0, 7.51], [-10.7, 1.24, 9.2], [-12.84, 2.47, 11.17], [-10.71, 3.71, 13.14], [-10.71, 1.24, 14.84], [-12.85, 2.47, 17.87], [-12.85, 0.0, 19.57], [-10.71, 1.24, 21.54], [-0.0, 2.47, 23.52], [-10.71, 3.71, 25.22], [-10.71, 1.24, 28.25], [-12.85, 2.47, 29.95], [-0.01, 7.41, 31.92], [-10.73, 1.25, 33.88], [-0.02, 2.48, 35.62], [-2.14, 3.71, 7.51], [-12.84, 4.95, 9.2], [-2.14, 6.18, 11.17], [-0.0, 7.42, 13.14], [-0.0, 4.94, 14.84], [-2.14, 6.18, 17.87], [-2.14, 3.71, 19.57], [-0.0, 4.94, 21.54], [-2.14, 6.18, 23.52], [-0.0, 7.42, 25.22], [-12.85, 4.94, 28.25], [-2.14, 6.18, 29.95], [-2.15, 3.71, 31.93], [-0.01, 4.89, 33.87], [-2.12, 6.19, 35.57], [-0.2, 0.35, 59.69], [-11.66, 2.2, 59.59], [-6.62, 2.2, 59.4], [-5.34, 0.35, 59.21], [-8.49, 0.34, 58.28], [-1.93, 2.2, 58.47], [-12.12, 0.35, 57.74], [-10.81, 2.2, 57.59], [-5.8, 2.2, 57.4], [-4.58, 0.35, 57.08], [-1.03, 0.36, 56.2], [-12.54, 2.2, 55.83], [-7.58, 2.2, 55.75], [-6.2, 0.35, 55.5], [-9.69, 0.34, 54.74], [-3.26, 2.19, 54.75], [-0.32, 0.35, 54.03], [-11.86, 2.21, 53.69], [-6.88, 2.2, 53.62], [-5.63, 0.35, 53.12], [-2.09, 0.35, 52.65], [-0.85, 2.2, 52.15], [-8.71, 2.2, 52.08], [-7.42, 0.34, 51.75], [-10.91, 0.34, 51.03], [-4.49, 2.19, 51.04], [-1.54, 0.35, 50.32], [-0.24, 2.21, 49.98], [-8.11, 2.2, 49.91], [-6.85, 0.35, 49.41], [-3.32, 0.35, 48.94], [-2.08, 2.2, 48.44], [-9.93, 2.2, 48.38], [-8.64, 0.34, 48.04], [-12.14, 0.34, 47.32], [-5.71, 2.19, 47.33], [-2.77, 0.35, 46.61], [-1.46, 2.21, 46.27], [-9.33, 2.2, 46.2], [-8.08, 0.35, 45.7], [-4.54, 0.35, 45.23], [-3.3, 2.2, 44.73], [-11.16, 2.2, 44.67], [-9.86, 0.34, 44.33], [-0.53, 0.34, 43.76], [-7.05, 2.19, 43.62], [-3.98, 0.34, 42.86], [-2.59, 2.2, 42.61], [-10.5, 2.2, 42.52], [-9.12, 0.35, 42.17], [-5.57, 0.34, 41.21], [-4.37, 2.19, 40.97], [-12.16, 2.2, 40.76], [-10.89, 0.35, 40.63], [-1.67, 0.32, 40.11], [-8.22, 2.21, 39.91], [-4.79, 0.35, 39.12], [-3.49, 2.19, 38.94], [-11.33, 2.2, 38.76], [-9.93, 0.37, 38.66], [-0.2, 4.06, 59.69], [-11.66, 5.91, 59.59], [-6.62, 5.91, 59.4], [-5.34, 4.06, 59.21], [-8.49, 4.05, 58.28], [-1.93, 5.91, 58.47], [-12.12, 4.06, 57.74], [-10.81, 5.91, 57.59], [-5.8, 5.91, 57.4], [-4.58, 4.06, 57.08], [-1.03, 4.06, 56.2], [-12.54, 5.91, 55.83], [-7.58, 5.91, 55.75], [-6.2, 4.06, 55.5], [-9.69, 4.05, 54.74], [-3.26, 5.9, 54.75], [-0.32, 4.05, 54.03], [-11.86, 5.91, 53.69], [-6.88, 5.9, 53.62], [-5.63, 4.06, 53.12], [-2.09, 4.05, 52.65], [-0.85, 5.91, 52.15], [-8.71, 5.9, 52.08], [-7.42, 4.05, 51.75], [-10.91, 4.05, 51.03], [-4.49, 5.9, 51.04], [-1.54, 4.05, 50.32], [-0.24, 5.91, 49.98], [-8.11, 5.9, 49.91], [-6.85, 4.06, 49.41], [-3.32, 4.05, 48.94], [-2.08, 5.91, 48.44], [-9.93, 5.9, 48.38], [-8.64, 4.05, 48.04], [-12.14, 4.05, 47.32], [-5.71, 5.9, 47.33], [-2.77, 4.05, 46.61], [-1.46, 5.91, 46.27], [-9.33, 5.9, 46.2], [-8.08, 4.06, 45.7], [-4.54, 4.05, 45.23], [-3.3, 5.91, 44.73], [-11.16, 5.9, 44.67], [-9.86, 4.05, 44.33], [-0.53, 4.04, 43.76], [-7.05, 5.9, 43.61], [-3.98, 4.05, 42.86], [-2.59, 5.91, 42.61], [-10.49, 5.91, 42.52], [-9.12, 4.06, 42.17], [-5.57, 4.04, 41.21], [-4.38, 5.9, 40.97], [-12.17, 5.91, 40.77], [-10.89, 4.05, 40.63], [-1.67, 4.06, 40.1], [-8.21, 5.9, 39.89], [-4.79, 4.04, 39.13], [-3.48, 5.9, 38.95], [-11.34, 5.92, 38.79], [-9.94, 4.07, 38.65]], "relaxed_positions_A": [[-8.56, 0.0, 7.51], [-6.42, 1.24, 9.2], [-8.56, 2.47, 11.17], [-6.42, 3.71, 13.14], [-6.42, 1.24, 14.84], [-8.56, 2.47, 17.87], [-8.56, 0.0, 19.57], [-6.42, 1.24, 21.54], [-8.56, 2.47, 23.52], [-6.42, 3.71, 25.22], [-6.42, 1.24, 28.25], [-8.56, 2.47, 29.95], [-8.57, 7.41, 31.95], [-6.43, 1.19, 33.91], [-8.55, 2.43, 35.61], [-10.7, 3.71, 7.51], [-8.56, 4.95, 9.2], [-10.7, 6.18, 11.17], [-8.56, 7.42, 13.14], [-8.56, 4.94, 14.84], [-10.71, 6.18, 17.87], [-10.71, 3.71, 19.57], [-8.56, 4.94, 21.54], [-10.71, 6.18, 23.52], [-8.56, 7.42, 25.22], [-8.56, 4.94, 28.25], [-10.71, 6.18, 29.95], [-10.7, 3.7, 31.94], [-8.54, 4.94, 33.92], [-10.71, 6.14, 35.56], [-4.28, 0.0, 7.51], [-2.14, 1.24, 9.2], [-4.28, 2.47, 11.17], [-2.14, 3.71, 13.14], [-2.14, 1.24, 14.84], [-4.28, 2.47, 17.87], [-4.28, 0.0, 19.57], [-2.14, 1.24, 21.54], [-4.28, 2.47, 23.52], [-2.14, 3.71, 25.22], [-2.14, 1.24, 28.25], [-4.28, 2.47, 29.95], [-4.28, -0.0, 31.93], [-2.11, 1.26, 33.92], [-4.3, 2.47, 35.57], [-6.42, 3.71, 7.51], [-4.28, 4.95, 9.2], [-6.42, 6.18, 11.17], [-4.28, 7.42, 13.14], [-4.28, 4.94, 14.84], [-6.42, 6.18, 17.87], [-6.42, 3.71, 19.57], [-4.28, 4.94, 21.54], [-6.42, 6.18, 23.52], [-4.28, 7.42, 25.22], [-4.28, 4.94, 28.25], [-6.42, 6.18, 29.95], [-6.41, 3.7, 31.93], [-4.3, 4.98, 33.92], [-6.43, 6.17, 35.67], [-12.84, 0.0, 7.51], [-10.7, 1.24, 9.2], [-12.84, 2.47, 11.17], [-10.71, 3.71, 13.14], [-10.71, 1.24, 14.84], [-12.85, 2.47, 17.87], [-12.85, 0.0, 19.57], [-10.71, 1.24, 21.54], [0.0, 2.47, 23.52], [-10.71, 3.71, 25.22], [-10.71, 1.24, 28.25], [-12.85, 2.47, 29.95], [-0.0, 7.41, 31.93], [-10.72, 1.24, 33.92], [-0.01, 2.46, 35.67], [-2.14, 3.71, 7.51], [-12.84, 4.95, 9.2], [-2.14, 6.18, 11.17], [0.0, 7.42, 13.14], [0.0, 4.94, 14.84], [-2.14, 6.18, 17.87], [-2.14, 3.71, 19.57], [0.0, 4.94, 21.54], [-2.14, 6.18, 23.52], [0.0, 7.42, 25.22], [-12.85, 4.94, 28.25], [-2.14, 6.18, 29.95], [-2.15, 3.71, 31.94], [-0.01, 4.89, 33.89], [-2.11, 6.17, 35.59], [-0.18, 0.36, 59.72], [-11.64, 2.21, 59.62], [-6.6, 2.21, 59.43], [-5.32, 0.35, 59.24], [-8.47, 0.35, 58.31], [-1.91, 2.21, 58.49], [-12.1, 0.35, 57.76], [-10.79, 2.21, 57.62], [-5.78, 2.21, 57.42], [-4.56, 0.35, 57.11], [-1.01, 0.36, 56.23], [-12.52, 2.21, 55.86], [-7.56, 2.21, 55.77], [-6.19, 0.35, 55.53], [-9.67, 0.35, 54.77], [-3.24, 2.2, 54.77], [-0.3, 0.35, 54.06], [-11.84, 2.21, 53.72], [-6.86, 2.2, 53.65], [-5.61, 0.35, 53.14], [-2.07, 0.35, 52.68], [-0.83, 2.2, 52.18], [-8.69, 2.2, 52.11], [-7.4, 0.35, 51.78], [-10.89, 0.35, 51.06], [-4.47, 2.2, 51.06], [-1.52, 0.35, 50.35], [-0.22, 2.21, 50.01], [-8.09, 2.2, 49.94], [-6.84, 0.35, 49.44], [-3.3, 0.35, 48.97], [-2.06, 2.2, 48.47], [-9.91, 2.2, 48.4], [-8.62, 0.35, 48.07], [-12.12, 0.35, 47.35], [-5.69, 2.2, 47.35], [-2.75, 0.35, 46.64], [-1.44, 2.21, 46.3], [-9.31, 2.2, 46.23], [-8.06, 0.35, 45.73], [-4.52, 0.35, 45.26], [-3.28, 2.2, 44.76], [-11.14, 2.2, 44.69], [-9.85, 0.35, 44.36], [-0.53, 0.35, 43.76], [-7.09, 2.2, 43.59], [-3.97, 0.35, 42.87], [-2.58, 2.2, 42.65], [-10.49, 2.2, 42.54], [-9.12, 0.35, 42.21], [-5.55, 0.35, 41.22], [-4.35, 2.2, 40.97], [-12.15, 2.21, 40.77], [-10.89, 0.36, 40.63], [-1.68, 0.33, 40.05], [-8.24, 2.22, 39.85], [-4.79, 0.36, 39.13], [-3.47, 2.19, 38.96], [-11.35, 2.21, 38.76], [-9.94, 0.37, 38.67], [-0.18, 4.07, 59.72], [-11.64, 5.92, 59.62], [-6.6, 5.92, 59.43], [-5.32, 4.06, 59.24], [-8.47, 4.06, 58.31], [-1.91, 5.91, 58.49], [-12.1, 4.06, 57.76], [-10.79, 5.92, 57.62], [-5.78, 5.92, 57.42], [-4.56, 4.06, 57.11], [-1.01, 4.07, 56.23], [-12.52, 5.92, 55.86], [-7.56, 5.92, 55.77], [-6.19, 4.06, 55.53], [-9.67, 4.06, 54.77], [-3.24, 5.91, 54.77], [-0.3, 4.06, 54.06], [-11.84, 5.92, 53.72], [-6.86, 5.91, 53.65], [-5.61, 4.06, 53.14], [-2.07, 4.06, 52.68], [-0.83, 5.91, 52.18], [-8.69, 5.91, 52.11], [-7.4, 4.06, 51.78], [-10.89, 4.06, 51.06], [-4.47, 5.91, 51.06], [-1.52, 4.06, 50.35], [-0.22, 5.92, 50.01], [-8.09, 5.91, 49.94], [-6.84, 4.06, 49.44], [-3.3, 4.06, 48.97], [-2.06, 5.91, 48.47], [-9.91, 5.91, 48.4], [-8.62, 4.06, 48.07], [-12.12, 4.06, 47.35], [-5.69, 5.91, 47.35], [-2.75, 4.06, 46.64], [-1.44, 5.92, 46.3], [-9.31, 5.91, 46.23], [-8.06, 4.06, 45.73], [-4.52, 4.06, 45.26], [-3.28, 5.91, 44.76], [-11.14, 5.91, 44.69], [-9.85, 4.06, 44.36], [-0.53, 4.05, 43.75], [-7.08, 5.91, 43.59], [-3.97, 4.05, 42.87], [-2.58, 5.91, 42.65], [-10.49, 5.91, 42.54], [-9.12, 4.06, 42.21], [-5.55, 4.05, 41.22], [-4.36, 5.91, 40.96], [-12.16, 5.92, 40.78], [-10.89, 4.06, 40.63], [-1.68, 4.07, 40.05], [-8.23, 5.92, 39.82], [-4.79, 4.04, 39.13], [-3.5, 5.9, 38.94], [-11.35, 5.92, 38.79], [-9.95, 4.08, 38.66]], "largest_force_eV_per_A": 0.054}, "notes_on_the_results": {"warnings": ["Over the whole zone, and with spin–orbit coupling, HSE06 leaves Sb₂Te₃ next to no gap, so it has no band edges to line up.", "The comparison with measurements had no search of the whole zone, and took every spin–orbit shift from r²SCAN, so it doesn't test how the edges of Bi₂O₂S are found here."], "why_null": "Values of hse06_gap_eV, bare_ionisation_energy_eV, bare_electron_affinity_eV, valence_offset_eV, conduction_offset_eV and alignment that aren't known to be sound are left out."}, "run_times": ["structure search with the learned potential PET-MAD and D3 (210 atoms): 352 s on 16 vCPUs (AMD EPYC).", "r²SCAN+rVV10 potentials and edges of a bulk crystal in our DFT code, 2 runs (5 to 10 atoms): 5 s each on 16 vCPUs (AMD EPYC).", "HSE06 band edges of a bulk crystal in our DFT code, 2 runs (5 to 10 atoms): 10 to 12 s each on 16 vCPUs (AMD EPYC).", "r²SCAN+rVV10 relaxation of a slab in our DFT code, 3 runs (90 to 210 atoms): 134 to 1,116 s each on 16 vCPUs (AMD EPYC, Intel Xeon).", "r²SCAN+rVV10 single point of a slab in our DFT code, 3 runs (90 to 210 atoms): 84 to 648 s each on 16 vCPUs (AMD EPYC).", "HSE06 band edges of Sb₂Te₃, at listed points and over the zone, in our DFT code (5 atoms): 10 s on 16 vCPUs (AMD EPYC).", "HSE06 band edges of Sb₂Te₃ over the zone, without and with spin–orbit coupling, each started from r²SCAN, in our DFT code (5 atoms): 398 s on 16 vCPUs (Intel Xeon).", "HSE06 band edges of Bi₂O₂S, at listed points and over the zone, in our DFT code (10 atoms): 16 s on 16 vCPUs (AMD EPYC).", "HSE06 band edges of Bi₂O₂S over the zone, without and with spin–orbit coupling, each started from r²SCAN, in our DFT code (10 atoms): 203 s on 16 vCPUs (Intel Xeon)."]}